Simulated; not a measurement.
{"material": "rutile TiO₂ with 2 La for Ti and 1 O vacancy in 8 formula units, in the lowest arrangement found, as a (110) film clamped to the lattice of MoO₂", "wanted": "its permittivity, soft modes and gap, as a capacitor's dielectric", "method": "Plane-wave PAW PBEsol in VASP 6.6.1, at 600 eV, in a periodic cell of Ti₆La₂O₁₅, after a search with the learned potential PET-MAD. A film starts from the stress-free cell, and fails if that does.", "no_result": "In the search with the learned potential it turned into another structure from every start, so DFT didn't relax it.", "run_times": ["a search with the learned potential PET-MAD, 3 runs (12 to 23 atoms): 35 to 201 s each on 16 vCPUs (AMD EPYC, Intel Xeon).", "a search with the learned potential PET-MAD (23 atoms): 146 s on 32 vCPUs (Intel Xeon).", "PBEsol relaxation in VASP, 6 runs (12 to 23 atoms): 153 to 414 s each on 16 vCPUs (AMD EPYC, Intel Xeon).", "PBEsol forces on displaced atoms in VASP, 10 runs (23 atoms): 1,088 to 1,782 s each on 16 vCPUs (AMD EPYC, Intel Xeon)."]}